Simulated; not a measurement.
{"formula": "CsLiGd2O4", "space_group": "Cmcm", "property": "magnetic ground state among collinear orders", "method": {"name": "r²SCAN", "program": "dft", "known_error": "On compounds whose moments are Gd's in our tests, it told rightly whether a magnet has a net moment or is an antiferromagnet in 74 of 88, and gave a net moment to 14 of the 68 antiferromagnets. Its competing phases and elements may have used any of our builds. Put on one zero, their energies agreed within 0.13 meV per atom in nine of ten, but about one magnetic run in fifty ended in another state."}, "notes": ["The moments are spins alone, and a site's is that within a sphere whose radius is about 0.4 of its atom's shortest bond.", "The gap in r²SCAN is typically 20 to 30% too narrow, by our tests."], "caution": "Some of these results are doubtful; see the notes after them.", "values": {"magnetic_order": "antiferromagnetic", "kind_of_order_is_decided_in_this_method": true, "net_moment_μB_per_formula_unit": 0.0, "site_moments_μB": {"Gd": [6.85, -6.85]}, "list_of_orders": [{"order": "spins opposed in none of the Gd–Gd pairs at 3.52 Å, 3/4 at 3.56 Å, all at 4.54 Å and all at 5.00 Å", "energy_meV_per_magnetic_atom": -3.6}, {"order": "the ground state's order (spins opposed in all of the Gd–Gd pairs at 3.52 Å, half at 3.56 Å, all at 4.54 Å and all at 5.00 Å)", "energy_meV_per_magnetic_atom": -3.6}, {"order": "spins opposed in none of the Gd–Gd pairs at 3.52 Å, 3/4 at 3.56 Å, none at 4.54 Å and all at 5.00 Å", "energy_meV_per_magnetic_atom": -3.4}, {"order": "spins opposed in none of the Gd–Gd pairs at 3.52 Å, half at 3.56 Å, all at 4.54 Å and none at 5.00 Å", "energy_meV_per_magnetic_atom": -3.3}, {"order": "parallel spins", "energy_meV_per_magnetic_atom": 0}]}, "structure": {"cell": {"a": 3.55, "b": 12.047, "c": 11.811}, "sites": [["Cs", "4c", 0, 0.0987, 0.25], ["Li", "4c", 0, 0.8167, 0.25], ["Gd", "8f", 0, 0.3652, 0.0577], ["O", "4a", 0, 0, 0], ["O", "4c", 0, 0.3895, 0.25], ["O", "8f", 0, 0.2466, 0.5974]], "relaxed_in": "r²SCAN", "starting_structure": "a guess, made by putting other elements into another crystal's structure, and relaxing or resizing it with learned potentials"}, "ground_state": {"method": "r²SCAN", "program": "dft", "energy_above_hull_meV_per_atom": 0}, "notes_on_the_results": {"notes": ["By their coarse meshes of k-points, the list's energies can be several meV off.", "Spins are opposed in all of the Gd–Gd pairs at 3.52 Å and in half at 3.56 Å. The spins form alternating (001) layers, 1.4 to 4.5 Å apart. The pairs that O bridges at over 140° are Gd–O–Gd at 4.54 Å (165°) and 5.00 Å (180°), all opposed.", "This is the lowest state found from 13 collinear starts. The list's distances and energies, per Gd, are from rougher runs with fewer k-points, on the structure relaxed from parallel spins. With the full k-points, and relaxed only where that promised a gain, this state lies 3.6 meV per Gd below parallel spins. Relaxing this order promised next to no gain, so its structure is the one to which the parallel start relaxed. The order that is lowest in the list has no final run to set against this one, so the pattern of the opposed spins is in doubt. The list leaves out further states, from −3.3 up."]}}